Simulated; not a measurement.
{"material": "Pm-3m YPt₃(111) on Pmc2₁ ScAlN₂(100) [wurtzite (11-20)]", "family": "metals on semiconductors and insulators", "design": {"substrate": "ScAlN2", "film": "YPt3", "fit": 1}, "method": "One abrupt interface between two stoichiometric slabs in vacuum, at 0 K, with the film strained to the substrate. Indices are on the axes of each space group's standard setting. Each crystal was relaxed beforehand in r²SCAN+rVV10 in VASP. The learned potential PET-MAD ranked its faces and endings, and with D3 chose the arrangement, and but for magnetic metals and some other magnets set the film's thinning and inner displacements and each slab's far face, which DFT holds as they are. r²SCAN+rVV10 in our DFT code (PAW, 480 eV, dipole correction) relaxed up to 6 Å on each side of the interface, and the same atoms of each slab alone, for up to three pairs of endings. The values are those of the pair with the highest work of separation less the cost of its two cuts, which is the potential's less what the bare slabs gain in DFT. Band edges are those of the unstrained bulk crystals in HSE06, plus any spin–orbit shift from r²SCAN in VASP, lined up by the atoms' potentials in each slab's middle, and followed to the interface along any field there.", "check_against_measurements": {"summary": "The barriers were compared with published measurements on 249 pairs, whatever face was measured and with a pair's two barriers related by its measured gap, and were 0.45 eV off for electrons and 0.53 for holes (root mean square), with the largest misses on wide gaps. Their differences between two substrates under one metal beat predicting none, though for electrons only narrowly without the gaps of over 5 eV, but those between two metals on one substrate didn't: they were 0.44 eV off against 0.38, though 70% of those measured at 0.2 eV or more had the right sign. The works were compared with those of 62 pairs, mostly from liquid drops on ceramics or glass and then raised by 28% (the median by which the solid metals' calculated surface energies exceed their liquids' measured surface tensions), and were 0.76 J/m² too high on average, most of all on nitrides, SiC and diamond, and their differences were worse than predicting none (1.04 against 0.54 J/m²). The dipole is unchecked. Where two metals' barriers were calculated to differ by 0.65 eV or more, the measured difference was typically a third of that, so a ranking of metals is the calculation's, and may not hold in real contacts. The 25 electron barriers that were calculated at 0.6 eV or less, with 1.5 eV or more for holes, were 0.5 eV too low on average. About a fifth of the library was added after this comparison: most of its magnets, ordered alloys and semimetals, every crystal of over 24 atoms, and those with Pr, Nd or a noble gas. Eleven electron barriers with those metals, seven of them Cr's, were then 0.77 eV off, or 0.43 without Cr on BN, which was 2.2 eV too low. Three more were stopped unfinished.", "properties": {"electron barrier": {"bar": "missed, with an error in a change of substrate of 0.63 eV, against a bar of 0.40 and 1.31 for predicting no change", "least_change_taken_as_resolved": "0.65 eV"}, "hole barrier": {"bar": "missed, with an error in a change of substrate of 0.80 eV, against a bar of 0.40 and 1.71 for predicting no change", "least_change_taken_as_resolved": "0.8 eV"}}, "failed": {"a barrier's change between two metals on one substrate": "an error of 0.44 eV, against a bar of 0.40 and 0.38 for predicting no change", "work of separation": "an error in a change of 1.04 J/m², against a bar of 0.45 and 0.54 for predicting no change"}}, "known_limit": "Against measurements of liquid metals on crystals with a gap, this method's works of separation did worse than predicting no change. They are those of ideal, clean faces, and can be many times the measured ones, above all on diamond, SiC and nitrides.", "warnings": ["Under this face, ScAlN₂'s ordered cell has planes with unlike shares of Sc and Al, where a random alloy's are alike. So its bare levels and the values belong to this ordering and ending, and needn't be the alloy's.", "ScAlN₂ is a small ordered cell, which stands for a crystal whose mixed atoms are usually disordered. Its gap and band edges may differ from a random one's by a few tenths of an eV.", "Nothing tests how far the two crystals would react in time, or whether this interface could be grown. Other faces, endings or oxygen contents can give very different values."], "substrate": {"formula": "ScAlN2", "space_group": "Pmc2_1", "lattice_lengths_A": [3.322, 5.916, 4.934], "face": "(100)", "cells_in_the_ending": 1, "outer_planes_before_relaxing": "Al₂N₂, Sc₂N₂ at 1.7 Å", "on_the_relaxed_bare_face": "each element's outermost atom lies at a depth of 0.0 Å for N, 0.3 Å for Al and 1.6 Å for Sc", "hse06_gap_eV": 4.21, "r2scan_rvv10_gap_without_spin_orbit_coupling_eV": 3.37, "spin_orbit_coupling_included": false, "bare_ionisation_energy_eV": 6.84, "bare_electron_affinity_eV": 2.63}, "film": {"formula": "YPt3", "space_group": "Pm-3m", "lattice_lengths_A": [4.088, 4.088, 4.088], "face": "(111)", "cells_in_the_ending": 1, "outer_planes_before_relaxing": "YPt₃, YPt₃ at 2.4 Å", "on_the_relaxed_bare_face": "each element's outermost atom lies at a depth of 0.0 Å for Y and 0.2 Å for Pt", "note": "The lattice lengths are the unstrained crystal's, and the bare levels the strained film's.", "bare_work_function_eV": 4.39}, "fit": "2 cells of YPt₃(111) on 2 of ScAlN₂(100), with [10-1] along [010], in 58.4 Å² and 136 atoms; the film is strained by +2.3% and −1.5% in the plane and −0.2% along its normal", "values": {"electron_barrier_eV": 2.05, "hole_barrier_eV": 2.16, "work_of_separation_J_per_m2": 2.33, "shortest_distance_across_A": 2.1, "interface_dipole_eV": -0.28}, "standard_errors": {}, "definitions": {"electron_barrier_eV": "The substrate's conduction edge less the Fermi level.", "hole_barrier_eV": "The Fermi level less the substrate's valence edge.", "work_of_separation_J_per_m2": "The energy to part the interface into two relaxed slabs, with the film still strained.", "shortest_distance_across_A": "The shortest distance between an atom of the substrate and one of the film.", "interface_dipole_eV": "How far joining raises the film's levels against the substrate's, from where a common vacuum level puts them."}, "search": ["the learned potential PET-MAD, with D3's dispersion, relaxed 32 placings of 2 pairs of endings, and has a work of separation of 2.37 J/m² for this one", "ScAlN₂ ends, before relaxing and in one cell of its face, in Al₂N₂, Sc₂N₂ at 1.7 Å", "YPt₃ ends, before relaxing and in one cell of its face, in YPt₃, YPt₃ at 2.4 Å", "ScAlN₂'s indices are on its ordered cell's axes, and its (100) is the (11-20) face of its parent wurtzite"], "other_endings": ["in the same DFT with ScAlN₂ ending in Sc₂N₂, Al₂N₂ at 1.7 Å, which ranks 0.35 J/m² behind: electron barrier 2.42 eV, hole barrier 1.79 eV, dipole +2.25 eV and work of separation 1.97 J/m², with a bare ionisation energy of 3.92 eV for ScAlN₂ and Pt–N nearest across (its joined cell's furthest atom, of Sc, moved 0.46 Å; less sure, for states deep in a bare slab's gap)"], "bonding": "shortest distance across 2.10 Å (Pt–N, the film's atom first); contacts within 1.17 times their covalent radii and 0.7 Å of both atoms' shortest: Pt–N 5.1 per nm² at 2.10–2.22 Å, Y–N 3.4 per nm² at 2.26–2.76 Å, Pt–Al 6.9 per nm² at 2.49–2.57 Å, Y–Al 3.4 per nm² at 2.92–3.19 Å", "structure": {"cell_A": [[0.0, 5.916, 0.0], [-9.868, 0.0, 0.0], [0.0, 0.0, 43.2]], "symbols": "Sc Sc N N Al Al N N Sc Sc N N Al Al N N Sc Sc N N Al Al N N Sc Sc N N Al Al N N Sc Sc N N Al Al N N Sc Sc N N Al Al N N Sc Sc N N Al Al N N Sc Sc N N Al Al N N Sc Sc N N Al Al N N Sc Sc N N Al Al N N Sc Sc N N Al Al N N Sc Sc N N Al Al N N Y Pt Pt Pt Y Pt Pt Pt Y Pt Pt Pt Y Pt Pt Pt Y Pt Pt Pt Y Pt Pt Pt Y Pt Pt Pt Y Pt Pt Pt Y Pt Pt Pt Y Pt Pt Pt", "substrate_atoms": 96, "positions_from_the_learned_potential_A": [[-0.03, 4.91, 6.63], [-2.5, 1.01, 6.62], [-2.86, 4.94, 6.76], [-0.39, 0.98, 6.76], [-2.41, 3.93, 8.3], [-4.88, 1.99, 8.3], [-0.51, 3.79, 8.26], [-2.98, 2.12, 8.26], [-0.01, 4.88, 9.97], [-2.48, 1.04, 9.96], [-2.78, 4.83, 9.99], [-0.31, 1.09, 9.99], [-2.38, 3.9, 11.63], [-4.84, 2.01, 11.63], [-0.5, 3.78, 11.63], [-2.96, 2.13, 11.63], [-0.0, 4.88, 13.29], [-2.47, 1.04, 13.29], [-2.77, 4.83, 13.29], [-0.31, 1.09, 13.29], [-2.38, 3.9, 14.95], [-4.84, 2.01, 14.95], [-0.5, 3.78, 14.95], [-2.96, 2.13, 14.95], [-0.0, 4.88, 16.61], [-2.47, 1.04, 16.61], [-2.77, 4.83, 16.61], [-0.31, 1.09, 16.61], [-2.38, 3.9, 18.27], [-4.84, 2.01, 18.27], [-0.5, 3.78, 18.27], [-2.96, 2.13, 18.27], [-0.0, 4.88, 19.93], [-2.47, 1.04, 19.93], [-2.77, 4.83, 19.93], [-0.31, 1.09, 19.93], [-2.38, 3.87, 21.56], [-4.85, 2.02, 21.57], [-0.51, 3.8, 21.63], [-2.96, 2.09, 21.64], [-9.82, 4.88, 23.3], [-2.48, 0.91, 23.26], [-2.85, 4.74, 23.25], [-0.34, 1.05, 23.2], [-2.41, 3.56, 24.63], [-4.94, 1.97, 24.81], [-0.62, 3.73, 24.87], [-3.05, 1.84, 25.0], [-4.97, 4.91, 6.63], [-7.43, 1.01, 6.62], [-7.79, 4.94, 6.76], [-5.33, 0.98, 6.76], [-7.35, 3.93, 8.3], [-9.82, 1.99, 8.3], [-5.45, 3.79, 8.26], [-7.92, 2.12, 8.26], [-4.94, 4.88, 9.97], [-7.41, 1.04, 9.96], [-7.71, 4.83, 9.99], [-5.25, 1.09, 9.99], [-7.31, 3.9, 11.63], [-9.78, 2.01, 11.63], [-5.43, 3.78, 11.63], [-7.9, 2.13, 11.63], [-4.94, 4.88, 13.29], [-7.4, 1.04, 13.29], [-7.71, 4.83, 13.29], [-5.24, 1.09, 13.29], [-7.31, 3.9, 14.95], [-9.78, 2.01, 14.95], [-5.43, 3.78, 14.95], [-7.9, 2.13, 14.95], [-4.94, 4.88, 16.61], [-7.4, 1.04, 16.61], [-7.71, 4.83, 16.61], [-5.24, 1.09, 16.61], [-7.31, 3.9, 18.27], [-9.78, 2.01, 18.27], [-5.43, 3.78, 18.27], [-7.9, 2.13, 18.27], [-4.94, 4.88, 19.93], [-7.4, 1.04, 19.93], [-7.71, 4.83, 19.93], [-5.24, 1.09, 19.93], [-7.31, 3.9, 21.55], [-9.78, 2.02, 21.57], [-5.43, 3.79, 21.6], [-7.91, 2.14, 21.6], [-5.0, 4.91, 23.26], [-7.43, 1.1, 23.3], [-7.68, 4.91, 23.16], [-5.28, 1.09, 23.2], [-7.29, 4.03, 24.76], [-9.8, 2.0, 24.79], [-5.44, 3.78, 24.89], [-7.97, 2.32, 24.84], [-1.28, 2.51, 36.58], [-8.67, 1.05, 36.36], [-1.28, 5.47, 36.35], [-8.67, 3.97, 36.36], [-7.87, 2.51, 34.05], [-0.49, 3.96, 34.06], [-7.87, 5.47, 34.06], [-0.49, 1.06, 34.06], [-9.54, 5.47, 31.72], [-2.14, 1.03, 31.72], [-9.54, 2.51, 31.72], [-2.14, 3.99, 31.72], [-1.32, 2.49, 29.32], [-8.72, 1.02, 29.44], [-1.34, 5.43, 29.34], [-8.76, 3.98, 29.38], [-7.88, 2.36, 27.09], [-0.49, 4.1, 26.95], [-7.9, 5.31, 26.89], [-0.38, 0.93, 27.01], [-6.21, 5.47, 36.58], [-3.73, 4.01, 36.36], [-6.21, 2.51, 36.35], [-3.73, 1.01, 36.36], [-2.94, 5.47, 34.05], [-5.42, 1.0, 34.06], [-2.93, 2.51, 34.06], [-5.42, 4.02, 34.06], [-4.61, 2.51, 31.72], [-7.07, 3.99, 31.72], [-4.61, 5.47, 31.72], [-7.07, 1.03, 31.72], [-6.29, 5.45, 29.37], [-3.77, 4.05, 29.3], [-6.24, 2.54, 29.42], [-3.77, 1.02, 29.38], [-2.96, 5.79, 26.87], [-5.45, 1.03, 27.07], [-3.05, 2.76, 27.02], [-5.41, 3.96, 27.01]], "relaxed_positions_A": [[-0.03, 4.91, 6.63], [-2.5, 1.01, 6.62], [-2.86, 4.94, 6.76], [-0.39, 0.98, 6.76], [-2.41, 3.93, 8.3], [-4.88, 1.99, 8.3], [-0.51, 3.79, 8.26], [-2.98, 2.12, 8.26], [-0.01, 4.88, 9.97], [-2.48, 1.04, 9.96], [-2.78, 4.83, 9.99], [-0.31, 1.09, 9.99], [-2.38, 3.9, 11.63], [-4.84, 2.01, 11.63], [-0.5, 3.78, 11.63], [-2.96, 2.13, 11.63], [-0.0, 4.88, 13.29], [-2.47, 1.04, 13.29], [-2.77, 4.83, 13.29], [-0.31, 1.09, 13.29], [-2.38, 3.9, 14.95], [-4.84, 2.01, 14.95], [-0.5, 3.78, 14.95], [-2.96, 2.13, 14.95], [-0.0, 4.88, 16.61], [-2.47, 1.04, 16.61], [-2.77, 4.83, 16.61], [-0.31, 1.09, 16.61], [-2.38, 3.9, 18.27], [-4.84, 2.01, 18.27], [-0.5, 3.78, 18.27], [-2.96, 2.13, 18.27], [-0.0, 4.88, 19.93], [-2.47, 1.04, 19.93], [-2.77, 4.83, 19.93], [-0.31, 1.09, 19.93], [-2.37, 3.87, 21.57], [-4.84, 2.02, 21.57], [-0.49, 3.81, 21.63], [-2.95, 2.09, 21.63], [-9.82, 4.87, 23.33], [-2.47, 0.91, 23.27], [-2.85, 4.74, 23.25], [-0.33, 1.04, 23.19], [-2.43, 3.58, 24.66], [-4.93, 1.96, 24.82], [-0.63, 3.69, 24.86], [-3.05, 1.84, 24.99], [-4.97, 4.91, 6.63], [-7.43, 1.01, 6.62], [-7.79, 4.94, 6.76], [-5.33, 0.98, 6.76], [-7.35, 3.93, 8.3], [-9.82, 1.99, 8.3], [-5.45, 3.79, 8.26], [-7.92, 2.12, 8.26], [-4.94, 4.88, 9.97], [-7.41, 1.04, 9.96], [-7.71, 4.83, 9.99], [-5.25, 1.09, 9.99], [-7.31, 3.9, 11.63], [-9.78, 2.01, 11.63], [-5.43, 3.78, 11.63], [-7.9, 2.13, 11.63], [-4.94, 4.88, 13.29], [-7.4, 1.04, 13.29], [-7.71, 4.83, 13.29], [-5.24, 1.09, 13.29], [-7.31, 3.9, 14.95], [-9.78, 2.01, 14.95], [-5.43, 3.78, 14.95], [-7.9, 2.13, 14.95], [-4.94, 4.88, 16.61], [-7.4, 1.04, 16.61], [-7.71, 4.83, 16.61], [-5.24, 1.09, 16.61], [-7.31, 3.9, 18.27], [-9.78, 2.01, 18.27], [-5.43, 3.78, 18.27], [-7.9, 2.13, 18.27], [-4.94, 4.88, 19.93], [-7.4, 1.04, 19.93], [-7.71, 4.83, 19.93], [-5.24, 1.09, 19.93], [-7.3, 3.91, 21.56], [-9.78, 2.02, 21.58], [-5.42, 3.79, 21.59], [-7.9, 2.14, 21.59], [-5.0, 4.91, 23.26], [-7.43, 1.11, 23.3], [-7.68, 4.91, 23.15], [-5.28, 1.09, 23.19], [-7.27, 4.06, 24.77], [-9.8, 1.97, 24.81], [-5.41, 3.77, 24.87], [-7.97, 2.34, 24.83], [-1.27, 2.51, 36.56], [-8.66, 1.05, 36.34], [-1.28, 5.47, 36.34], [-8.66, 3.97, 36.35], [-7.87, 2.51, 34.04], [-0.49, 3.96, 34.05], [-7.86, 5.47, 34.05], [-0.48, 1.06, 34.05], [-9.54, 5.47, 31.71], [-2.14, 1.03, 31.71], [-9.54, 2.51, 31.71], [-2.14, 3.99, 31.71], [-1.34, 2.51, 29.31], [-8.75, 1.02, 29.44], [-1.35, 5.44, 29.34], [-8.78, 4.0, 29.37], [-7.91, 2.39, 27.09], [-0.52, 4.09, 26.92], [-7.92, 5.32, 26.87], [-0.38, 0.9, 27.02], [-6.21, 5.47, 36.56], [-3.73, 4.01, 36.34], [-6.21, 2.51, 36.34], [-3.73, 1.02, 36.35], [-2.94, 5.47, 34.04], [-5.42, 1.0, 34.05], [-2.93, 2.51, 34.05], [-5.42, 4.02, 34.05], [-4.6, 2.51, 31.71], [-7.07, 3.99, 31.71], [-4.6, 5.47, 31.71], [-7.07, 1.03, 31.71], [-6.31, 5.45, 29.35], [-3.79, 4.06, 29.28], [-6.25, 2.53, 29.41], [-3.8, 1.04, 29.36], [-2.98, 5.77, 26.91], [-5.47, 1.03, 27.07], [-3.06, 2.74, 27.02], [-5.43, 3.94, 26.99]], "largest_force_eV_per_A": 0.053}, "run_times": ["structure search with the learned potential PET-MAD and D3 (136 atoms): 263 s on 16 vCPUs (AMD EPYC).", "r²SCAN+rVV10 potentials and edges of a bulk crystal in our DFT code (8 atoms): 4 s on 16 vCPUs (AMD EPYC).", "HSE06 band edges of a bulk crystal in our DFT code (8 atoms): 5 s on 16 vCPUs (AMD EPYC).", "r²SCAN+rVV10 relaxation of a slab in our DFT code, 5 runs (40 to 136 atoms): 68 to 516 s each on 16 vCPUs (AMD EPYC, Intel Xeon).", "r²SCAN+rVV10 single point of a slab in our DFT code, 5 runs (40 to 136 atoms): 65 to 1,051 s each on 16 vCPUs (AMD EPYC, Intel Xeon)."]}